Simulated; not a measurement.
{"formula": "FeSc7Br12", "space_group": "R-3", "property": "altermagnetism and spin splitting", "method": {"name": "r²SCAN+rVV10", "program": "dft", "known_error": "Its classing of a given order agreed with a second analysis for all 137 antiferromagnets in our tests, so it is as sure as the calculated order and structure."}, "notes": ["These values belong to the calculated collinear order, which may well not be the real one, and another order would have others.", "The remaining notes are on the crystal's structure and ground state.", "Without a U, the gap in r²SCAN+rVV10 of a compound with moments on an open d shell can be several times too narrow.", "r²SCAN+rVV10 can choose the wrong magnetic order, or give one to a crystal that really has none."], "caution": "The crystal's structure or ground state is in some doubt; see the notes after the results.", "structure": {"cell": {"a": 13.814, "c": 9.507}, "sites": [["Fe", "3a", 0, 0, 0], ["Sc", "3b", 0, 0, 0.5], ["Sc", "18f", 0.0451, 0.1619, 0.8608], ["Br", "18f", 0.0197, 0.587, 0.6608], ["Br", "18f", 0.0501, 0.1757, 0.3367]], "relaxed_in": "r²SCAN+rVV10", "starting_structure": "a guess, made by putting other elements into another crystal's structure, and relaxing or resizing it with learned potentials"}, "values": {"is_altermagnet": false, "largest_spin_moment_within_a_sphere_μB": 0.4}, "ground_state": {"method": "r²SCAN+rVV10", "program": "dft", "energy_above_hull_meV_per_atom": 0, "magnetic_order": "antiferromagnetic", "kind_of_order_is_decided_in_this_method": false}, "notes_on_the_results": {"notes": ["In the calculated order, spins are opposed in 2/3 of the Fe–Fe pairs at 8.58 Å and in none at 9.51 Å. The real crystal's pattern can be another.", "It isn't an altermagnet, since a translation takes one spin's atoms to the other's, which makes the two spins' bands the same at every k-point. None of the orders that were searched is one.", "The remaining notes are on the crystal's structure and ground state.", "The magnetic order is undecided, since the lowest states are too close to rank with confidence. The spins lie 8.6 Å or more apart and hardly couple, so they would be paramagnetic at all but the lowest temperatures."]}}